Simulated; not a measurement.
{"reaction": "MoOF4 + SiH3OH → MoO(OSiH3)F3 + HF", "site": "SiH3OH stands for a lone silanol, in its smallest model. The surface is silica.", "what": "Exchange. It breaks Mo–F and H–O, and makes Mo–O and H–F.", "about": "In area-selective deposition, unwanted growth often starts at a few sites or flaws of the surface that should stay bare. This is one first reaction at such a site, of a precursor, a fragment of one, an inhibitor, a co-reactant or a by-product. The second reactant is a small molecule that stands for one site of a surface, and its other groups only cap the bonds that would go on into the solid. It's free in the gas, so it lacks the solid's stiffness, crowding and neighbouring sites, and a cap that bends round and binds can set a value or a trend. Each molecule is taken as a monomer, though some dimerise, as many of Al's do. The entropies and rates are those of two free molecules, so they don't give a chance of sticking to a surface. The reaction was listed by rule, so the same pair may react faster in another way, and its molecules may never have been made. A complex may be held by a cap, and needn't be the lowest. Formulas show which atoms were joined at the start, and no multiple bonds.", "method": {"program": "PySCF 2.15.1, in Gaussian basis sets with density fitting. Elements beyond Kr have scalar-relativistic core potentials, and lighter ones no relativity.", "search": "The learned potential OrbMol-v2 searched each molecule's shapes, conformers and spins. It sought the path from random guesses with the bonds half made, and by drawing the free molecules together, and followed each saddle down on both sides. Isomers of one complex are taken to interconvert freely.", "structures": "The lowest few forms of each molecule and the lowest path's saddles were relaxed in ωB97X-D3(BJ), in def2-TZVP with def2-SVP on C and H. So were that path's intermediates, and the reactants' complex and the deepest one where the potential binds them by over 34 kJ/mol, in one whole spin. That functional also gave the harmonic vibrations (by finite differences), the dipoles, the Mayer bond orders and the Hirshfeld charges, whose free atoms are spherical, spin-restricted Hartree–Fock ones.", "energies": "Single points on those structures in def2-TZVPD, with no counterpoise correction. ωB97M-V is the main method, and each molecule has the spin that is lowest in it. Open shells are unrestricted, and so is a singlet saddle, pair's complex or molecule with a partly filled d shell, where ωB97X-D3(BJ) finds that lower. Those states were tested for stability only in that functional, from which the others start. The d⁰ molecules of Cr, Ru and Os were tested too, unless a doubt says otherwise, but are taken as open shells only where all four functionals prefer that by 8 kJ/mol or more, since exact exchange favours it. Other singlet molecules are restricted and untested. r²SCAN has no exact exchange, and usually puts barriers too low. Spin–orbit coupling is left out, but for the levels of free O, OH and halogen atoms, which are from separate first-order PBE0 runs in our DFT code.", "CCSD(T)": "On restricted Hartree–Fock orbitals with a frozen core, in def2-TZVPP, plus MP2's change on going to def2-QZVPP. It isn't extrapolated to a complete basis. Transition metals' outer s and p shells, and the d shells of Ga to Br and In to I, are correlated in these valence bases with no counterpoise correction, which overbinds their saddles and complexes (by up to 26 kJ/mol, or 39%, in a few tests in MP2).", "thermal_terms": "Ideal gases at 1 bar, of rigid rotors with unscaled harmonic vibrations, each in one conformer. The entropy of modes under about 100 cm⁻¹ is damped by Grimme's formula. All the methods share these terms.", "rates": "Transition-state theory from the free reactants over each saddle, with Eckart's tunnelling. That is in series with their meeting, as hard spheres 5 Å across, and with the products' parting, by detailed balance with such a meeting (or for a single product, with its falling apart at kT/h). They're forward rates, in the limit of high pressure, with any complex in a steady state. An error of 10 kJ/mol changes one eightfold at 300 °C. The shared entropies' error can be tenfold too, and isn't in the spread."}, "known_errors": ["Against measurements on small molecules, ωB97M-V missed three of our five marks. Its reaction enthalpies are off by 7 kJ/mol on average (8%) in 27 cases with no transition metal, which passed, and by 20 (24%) in 14 with one, which missed. Its 16 rates of abstraction are off threefold on average, which passed. Its 12 other rates are off twentyfold, and their changes between like cases by 106%, which missed. The worst are its only two of transition metals: Ti(NMe2)4 with NH3 is ten million times too slow, for no known reason, and Fe(CO)4 with H2, which changes spin, 20,000 times too fast. Its 20 activation energies are off by 7 kJ/mol (42%), which missed. In that order CCSD(T), which lacks that Ti case, is off by 6%, 16%, elevenfold, eightfold and 21%. Four more cases have no calculated rate. Nearly all the rates are of silanes and germanes, and none is of Mo, W, Ru, Rh or Ir, nor of an exchange between centres, a silylation, an addition to an oxo or a transfer of O.", "In 47 random cases with a rate, most of them small, a separate search from other random starts gave one over ten times higher in 1 (2%), by 300,000 times, and over ten times lower in 2.", "DFT refines only the potential's lowest saddle for a stage, unless that fails. ", "No site's model was checked against a measurement on a surface. So a small difference between two sites may be chance."], "molecules": {"MoOF4": {"spin": "singlet", "reacting_bonds": ["Mo–F 1.84 Å, order 0.90"], "charges_e": ["Mo +1.13"], "dipole_D": 0.24, "symmetry_number": 4}, "SiH3OH": {"spin": "singlet", "reacting_bonds": ["H–O 0.96 Å, order 0.94"], "dipole_D": 1.35, "symmetry_number": 1}, "MoO(OSiH3)F3": {"spin": "singlet", "reacting_bonds": ["Mo–O 1.83 Å, order 0.97"], "charges_e": ["Mo +1.10"], "dipole_D": 2.97, "symmetry_number": 1}, "HF": {"spin": "singlet", "reacting_bonds": ["H–F 0.93 Å, order 0.97"], "dipole_D": 1.9, "symmetry_number": 1}}, "reaction_enthalpy_at_298_K_kJ_mol": {"ωB97M-V": 0.3, "PW6B95-D3(BJ)": -5.4, "PBE0-D3(BJ)": -4.3, "r²SCAN-D4": 3.5, "CCSD(T)": -9.4, "range": "12.9 kJ/mol, of values near zero", "signs": "differ"}, "of_which_zero_point_kJ_mol": -4.5, "reaction_entropy_at_298_K_J_mol_K": -3.7, "ωB97M-V_reaction_free_energy_at_1_bar_kJ_mol": {"100 °C": 2.6, "200 °C": 4.1, "300 °C": 5.7, "400 °C": 7.3}, "paths": [{"whole_spin": "singlet", "tries": 192, "path": "The lowest found. A lower one may exist.", "stages": [{"saddle_between": "the reactants' complex and the products' complex, by descents in DFT", "imaginary_mode_cm-1": "696i", "enthalpy_over_the_free_reactants_at_298_K_kJ_mol": {"ωB97M-V": 13.3, "PW6B95-D3(BJ)": 15.3, "PBE0-D3(BJ)": 12.0, "r²SCAN-D4": 6.7, "CCSD(T)": 4.3, "range": "11.0 kJ/mol, 107% of their mean size", "signs": "agree"}, "of_which_zero_point_kJ_mol": -3.4, "entropy_at_298_K_J_mol_K": -157.1, "parting": ["Mo–F 2.17 Å, order 0.44", "H–O 1.16 Å, order 0.50"], "forming": ["Mo–O 2.05 Å, order 0.61", "H–F 1.21 Å, order 0.42"], "charge_on_the_first_reactants_atoms_e": -0.06, "structure_Å": "Mo 0.00 0.00 0.00; F -0.15 1.43 -1.62; F -0.43 1.15 1.35; F -1.79 -0.20 -0.40; F 1.73 0.61 -0.01; O 0.24 -1.45 0.72; O 0.34 -0.72 -1.89; H 0.11 0.38 -2.16; Si -0.10 -2.14 -2.67; H -1.55 -2.09 -2.96; H 0.22 -3.25 -1.75; H 0.69 -2.22 -3.92"}], "lowest_complexes_found": [{"what": "the reactants' complex", "enthalpy_over_the_free_reactants_at_298_K_kJ_mol": {"ωB97M-V": -65.0, "PW6B95-D3(BJ)": -61.5, "PBE0-D3(BJ)": -57.8, "r²SCAN-D4": -61.9, "range": "7.2 kJ/mol, 12% of their mean size", "signs": "agree"}, "entropy_at_298_K_J_mol_K": -144.9, "parting": ["Mo–F 1.85 Å, order 0.89", "H–O 0.96 Å, order 0.93"], "forming": ["Mo–O 2.37 Å, order 0.24", "H–F 2.57 Å, order 0.00"], "charge_on_the_first_reactants_atoms_e": -0.13}]}], "rates": {"°C": [100, 200, 300, 400], "log10_rate_constant_cm3_per_molecule_and_s": {"ωB97M-V": [-16.4, -16.0, -15.7, -15.4], "PW6B95-D3(BJ)": [-16.7, -16.2, -15.9, -15.6], "PBE0-D3(BJ)": [-16.2, -15.8, -15.5, -15.3], "r²SCAN-D4": [-15.5, -15.2, -15.1, -14.9], "CCSD(T)": [-15.2, -15.0, -14.8, -14.7], "range": [1.5, 1.2, 1.1, 0.9]}, "ωB97M-V_log10_chance_per_collision": [-7.0, -6.6, -6.3, -6.1], "ωB97M-V_limited_at_300_°C_by": "a saddle", "ωB97M-V_tunnelling_factor_at_the_highest_saddle": [1.4, 1.2, 1.2, 1.1]}, "run_times": ["search over shapes, conformers and spins, with the learned potential OrbMol-v2, 4 runs (2 to 10 atoms): 12 to 23 s each on 4 vCPUs (AMD EPYC, Intel Xeon).", "ωB97X-D3(BJ) relaxations and vibrations, and single points in four functionals, in PySCF, 2 runs (6 to 10 atoms): 175 to 692 s each on 8 vCPUs (AMD EPYC).", "ωB97X-D3(BJ) relaxations and vibrations, and single points in four functionals, in PySCF, 2 runs (2 to 6 atoms): 10 to 55 s each on 4 vCPUs (AMD EPYC).", "search for a reaction's path, with the learned potential OrbMol-v2, 2 runs (12 atoms): 225 to 477 s each on 16 vCPUs (AMD EPYC, Intel Xeon).", "ωB97X-D3(BJ) saddle search and vibrations, and single points in four functionals, in PySCF (12 atoms): 1,829 s on 8 vCPUs (AMD EPYC).", "ωB97X-D3(BJ) relaxation of a complex, its vibrations, and single points in four functionals, in PySCF (12 atoms): 1,002 s on 8 vCPUs (AMD EPYC).", "CCSD(T) in a triple-zeta basis, and MP2 in that and a quadruple-zeta one, in PySCF, 2 runs (10 to 12 atoms): 1,597 to 5,021 s each on 16 vCPUs (AMD EPYC).", "CCSD(T) in a triple-zeta basis, and MP2 in that and a quadruple-zeta one, in PySCF (6 atoms): 485 s on 8 vCPUs (AMD EPYC).", "CCSD(T) in a triple-zeta basis, and MP2 in that and a quadruple-zeta one, in PySCF, 2 runs (2 to 6 atoms): 4 to 28 s each on 4 vCPUs (AMD EPYC)."]}